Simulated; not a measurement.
{"formula": "YSiF7", "space_group": "P2_1/c", "property": "Bader charges", "method": {"name": "r²SCAN, with Bader's analysis of the density", "program": "our DFT code", "known_error": "In our tests on over 100 crystals, our DFT code's and VASP's mean charges of an element differed by 0.01 e in the median, and by about 0.3 e at most, in perchlorates, where our DFT code's match a calculation with all the electrons."}, "notes": ["Sites are numbered by element in the order of the structure's list, and are given only where an element's atoms differ by 0.05 e or more.", "A Bader charge is not an oxidation state: in a salt it's usually smaller, and in an alloy it also counts how the atoms share the space.", "Our own script averages the atoms' charges, and gives any maximum of the density on a bond between two like atoms of a non-metal or metalloid to those atoms.", "The remaining notes are on the crystal's structure and ground state.", "The gap of a halide in r²SCAN is typically 25 to 35% too narrow, by our tests."], "structure": {"cell": {"a": 8.498, "b": 5.166, "c": 11.353, "beta": 118.56}, "sites": [["Y", "4e", 0.1901, 0.2384, 0.2622], ["Si", "4e", 0.2772, 0.7417, 0.0427], ["F", "4e", 0.0371, 0.622, 0.7207], ["F", "4e", 0.0516, 0.7357, 0.9549], ["F", "4e", 0.266, 0.5542, 0.1619], ["F", "4e", 0.2721, 0.0083, 0.1268], ["F", "4e", 0.2862, 0.0305, 0.4622], ["F", "4e", 0.2919, 0.5715, 0.4265], ["F", "4e", 0.4973, 0.2345, 0.3662]], "relaxed_in": "r²SCAN", "starting_structure": "a guess, made by putting other elements into another crystal's structure, and relaxing or resizing it with learned potentials"}, "values": {"mean_charges_e": {"Y": 2.47, "Si": 3.43, "F": -0.84}, "charges_of_unlike_sites_e": {"F1": -0.79, "F2": -0.85, "F3": -0.85, "F4": -0.85, "F5": -0.85, "F6": -0.86, "F7": -0.85}, "mean_basin_volumes_Å3": {"Y": 11.7, "Si": 2.3, "F": 13.3}}, "ground_state": {"method": "r²SCAN", "program": "our DFT code", "energy_above_hull_meV_per_atom": 0, "magnetic_order": "none"}, "notes_on_the_results": {"notes": ["The remaining notes are on the crystal's structure and ground state.", "An estimate puts this formula's other structure higher. It rests on a stored DFT result in our DFT code's r²SCAN+rVV10, shifted by a fit to the scale of our DFT code's r²SCAN. Only the shift depends on a structure that a learned potential relaxed."]}, "run_times": {"this_property": ["Our DFT code, r²SCAN single point with Bader charges (36 atoms, 96 k-points): 23 s on 16 vCPUs (AMD EPYC)."]}}